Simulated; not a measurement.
{"reaction": "Ru(C2H5)Cp(CO)2 + N2H4 → Ru(NH2NH)Cp(CO)2 + C2H6", "what": "Protolysis in the gas: the NH2NH of N2H4 takes the place of C2H5 on Ru, and that leaves with its H.", "abbreviations": {"Cp": "cyclopentadienyl, C5H5"}, "about": "One reaction of two uncharged molecules in the gas. The first is a precursor for atomic layer or chemical vapour deposition, a fragment of one or the product of its earlier exchanges, and the other a co-reactant, etchant, by-product or radical that it may meet. Such reactions run where doses overlap, and are only analogues of those on a surface. The reaction was listed by rule, so the same pair may react faster in another way, and its molecules may never have been made. Each is taken as a monomer, though some, such as BH3 and many of Al's, dimerise. Formulas show which atoms are joined, and no multiple bonds.", "method": {"program": "PySCF 2.15.1, in Gaussian basis sets with density fitting. Elements beyond Kr have scalar-relativistic core potentials, and lighter ones no relativity.", "search": "The learned potential OrbMol-v2 searched each molecule's shapes, conformers and spins. It sought the path from random guesses with the bonds half made, and by drawing the free molecules together, and followed each saddle down on both sides. Isomers of one complex are taken to interconvert freely.", "structures": "The lowest few forms of each molecule and the lowest path's saddles were relaxed in ωB97X-D3(BJ), in def2-TZVP with def2-SVP on C and H. So were that path's intermediates, and the reactants' complex and the deepest one where the potential binds them by over 34 kJ/mol, in one whole spin. That functional also gave the harmonic vibrations (by finite differences), the dipoles, the Mayer bond orders and the Hirshfeld charges, whose free atoms are spherical, spin-restricted Hartree–Fock ones.", "energies": "Single points on those structures in def2-TZVPD, with no counterpoise correction. ωB97M-V is the main method, and each molecule has the spin that is lowest in it. Open shells are unrestricted, and so is a singlet saddle, pair's complex or molecule with a partly filled d shell, where ωB97X-D3(BJ) finds that lower. Those states were tested for stability only in that functional, from which the others start. The d⁰ molecules of Cr, Ru and Os were tested too, unless a doubt says otherwise, but are taken as open shells only where all four functionals prefer that by 8 kJ/mol or more, since exact exchange favours it. Other singlet molecules are restricted and untested. r²SCAN has no exact exchange, and usually puts barriers too low. Spin–orbit coupling is left out, but for the levels of free O, OH and halogen atoms, which are from separate first-order PBE0 runs in our DFT code.", "thermal_terms": "Ideal gases at 1 bar, of rigid rotors with unscaled harmonic vibrations, each in one conformer. The entropy of modes under about 100 cm⁻¹ is damped by Grimme's formula. All the methods share these terms."}, "known_errors": ["Against measurements on small molecules, ωB97M-V missed three of our five marks. Its reaction enthalpies are off by 7 kJ/mol on average (8%) in 27 cases with no transition metal, which passed, and by 20 (24%) in 14 with one, which missed. Its 16 rates of abstraction are off threefold on average, which passed. Its 12 other rates are off twentyfold, and their changes between like cases by 106%, which missed. The worst are its only two of transition metals: Ti(NMe2)4 with NH3 is ten million times too slow, for no known reason, and Fe(CO)4 with H2, which changes spin, 20,000 times too fast. Its 20 activation energies are off by 7 kJ/mol (42%), which missed. In that order CCSD(T), which lacks that Ti case, is off by 6%, 16%, elevenfold, eightfold and 21%. Four more cases have no calculated rate. Nearly all the rates are of silanes and germanes, and none is of Mo, W, Ru, Rh or Ir, nor of an exchange between centres, a silylation, an addition to an oxo or a transfer of O.", "In 47 random cases with a rate, most of them small, a separate search from other random starts gave one over ten times higher in 1 (2%), by 300,000 times, and over ten times lower in 2.", "DFT refines only the potential's lowest saddle for a stage, unless that fails. "], "molecules": {"Ru(C2H5)Cp(CO)2": {"spin": "singlet", "reacting_bonds": ["Ru–C 2.13 Å, order 0.91"], "charges_e": ["Ru +0.33"], "dipole_D": 2.94, "symmetry_number": 1}, "N2H4": {"spin": "singlet", "reacting_bonds": ["H–N 1.02 Å, order 0.99"], "dipole_D": 2.04, "symmetry_number": 2}, "Ru(NH2NH)Cp(CO)2": {"spin": "singlet", "reacting_bonds": ["Ru–N 2.06 Å, order 0.88; summed over that group's 2 donor atoms, 0.96"], "charges_e": ["Ru +0.36"], "dipole_D": 3.82, "symmetry_number": 1}, "C2H6": {"spin": "singlet", "reacting_bonds": ["H–C 1.10 Å, order 0.98"], "dipole_D": 0.0, "symmetry_number": 6}}, "reaction_enthalpy_at_298_K_kJ_mol": {"ωB97M-V": 12.2, "PW6B95-D3(BJ)": 4.0, "PBE0-D3(BJ)": 6.8, "r²SCAN-D4": -8.9, "range": "21.1 kJ/mol, of values near zero", "signs": "differ"}, "of_which_zero_point_kJ_mol": -2.9, "reaction_entropy_at_298_K_J_mol_K": -8.9, "ωB97M-V_reaction_free_energy_at_1_bar_kJ_mol": {"100 °C": 15.5, "200 °C": 16.5, "300 °C": 17.5, "400 °C": 18.5}, "run_times": ["search over shapes, conformers and spins, with the learned potential OrbMol-v2, 4 runs (6 to 22 atoms): 12 to 238 s each on 4 vCPUs (AMD EPYC).", "ωB97X-D3(BJ) relaxations and vibrations, and single points in four functionals, in PySCF (22 atoms): 4,046 s on 8 vCPUs (AMD EPYC).", "ωB97X-D3(BJ) relaxations and vibrations, and single points in four functionals, in PySCF, 2 runs (6 to 8 atoms): 34 to 35 s each on 4 vCPUs (AMD EPYC).", "ωB97X-D3(BJ) relaxations and vibrations, and single points in four functionals, in PySCF (20 atoms): 3,588 s on 16 vCPUs (Intel Xeon).", "search for a reaction's path, with the learned potential OrbMol-v2, 3 runs (28 atoms): 1,315 to 1,738 s each on 16 vCPUs (AMD EPYC, Intel Xeon).", "ωB97X-D3(BJ) saddle search and vibrations, and single points in four functionals, in PySCF, 2 runs (28 atoms): 2,954 to 3,972 s each on 16 vCPUs (AMD EPYC, Intel Xeon)."]}